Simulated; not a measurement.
{"series": "Thermal ALD on Al₃Ti(110) from Ti(N(CH3)2)2Cl2", "what_changes": "the co-reactant", "about": "These values are gathered from the members' own records, and the series may have further members that aren't given here. A pair of members is compared in the methods that have both. The methods disagree on it if two put it in opposite orders, each by more than any stated margin, and it's otherwise too close to tell if one is within that margin. Signs are counted likewise. A percentage is null where the mean size is within the margin. Agreement between methods doesn't show that they're right.", "quantities": [{"quantity": "the width of the film's window of self-limited growth up to 400 °C, in K (25 for each temperature in it)", "methods_and_checks": ["Our own mean-field simulations of thermal ALD on one face of the film, every 25 °C from 50 to 650 °C, with rate constants from plane-wave DFT: rev-vdW-DF2's structures and vibrations, and each functional's single points. Doses are 10 Pa of the precursor for 2 s and 100 Pa of each co-reactant for 10 s. optB88-vdW is close kin to rev-vdW-DF2, and RPBE has no dispersion, which can give a molecule a false barrier to landing. The model has only the film's own surface and buries free carbon only where a quantity says so, so it can miss the decomposition that ends a real window. It assumes that by-products never return, so that an uphill cycle can run, that a dose of Si or B limits itself, and that just one layer of a compound film can react in a cycle, and mixes freely. It also assumes that H and a co-reactant's own species don't crowd the precursor's, though in DFT's layers they do. Many windows rest on that, so a note gives rev-vdW-DF2's value with shared crowding where it differs. Each cycle has its own list of steps, whose choice can change a carbon-bearing precursor's growth hundreds of times, and decide whether there is any. A full layer can jam, since a step's products need their whole size in it, which can give a false lack of growth. Growth can be very sensitive to those sizes: making one residue 7% smaller cut one cycle's a hundredfold, and giving fragments that differ only in H their own sizes, in place of one, moved some onsets by over 200 K, in several functionals alike. Growth counts as the film's where it's near its composition, the precursor doesn't go on depositing with its residues, and no one foreign solid stays favoured, with over one atom a nm² of its foreign elements on the face, through all the doses (in unlimited growth, the precursor's) of the last cycle, or of most of the last ones where they swing. One usually is after some dose, so a real film may be impure. Growth doesn't count as self-limited where a longer dose of the precursor, or of a co-reactant with Al or Zn, was found to raise the deposit steeply, to several layers. All four functionals put every checked deposition from a halide, a carbonyl or RuO4 too far uphill, by about half of its enthalpy's mean size, so a lack of growth, or etching, may be false even where they agree. This model missed our pass mark against published processes (70% of each outcome right, and temperatures within 50 K, better than guessing their median and 75% in order). So did an earlier version, whose cases guided its changes. It ran at its own doses, on flat faces, and is fitted to no case, but wasn't built blind to any. Growth counted, self-limited or not, at any temperature that the paper tried, unless one foreign solid stayed favoured. The figures are rev-vdW-DF2's. Its new cases are too few for a pass. Of 6 processes that grew the metal, it grew it in 3, but all of those are just old cases with one more dose. In 6 that grew an oxide or a nitride, it grew no metal, but nothing else either. For 7 precursors, its temperatures of decomposition were a mean 219 K from the published ones (42% of the absolute temperature; +162 K with its sign), or 120 K (23%; +40 K) if their carbon can become graphite, against 85 K for guessing their median. Many of the published ones are only upper bounds, and one is disputed. On the old cases, which are no test of the changes, it grew the metal in 19 of the 24 that did (RPBE in 4, and rev-vdW-DF2 in 2 if every adsorbate crowds every other), and wrongly in 3 of the 11 that didn't. It was off by 78 K (16%; +58 K) in 18 lowest reported temperatures of growth, against 47 K for guessing, and by 267 K (50%; +255 K) in 8 of decomposition, or 126 K (24%; +37 K) with graphite, against 86 K. Temperatures outside 50 to 650 °C count as those ends, and without graphite 9 of the 15 precursors didn't decompose below 650 °C. Most of the processes that grew the metal burn the ligands of Ru, Rh or Ir, and none confirms the model's growth from a chloride, or of a silicide or an aluminide. The model also missed our pass mark on published processes for Co, Cu, Ni, Pt, W and four nitrides, with no silicide or aluminide among them. They were listed beforehand, but the model was then changed after runs on closely related cycles, and a few weren't calculated. In rev-vdW-DF2 it grew the metal in 13 of 15 that did (7 if every adsorbate crowds every other, and 4 in RPBE), though two of those were only a Cu precursor's own decomposition. The count stayed at 13 until more of nitrogen's steps were added, which made it 14, but that came after these results had been seen, so the gain is no test. It grew the metal in just 2 of 12 more that had been set aside as poorer tests. It grew a conducting nitride in 2 of 10 that did, and only from 450 °C. Of 28 that gave an oxide, another nitride or nothing, it wrongly grew the conductor in 11 (4 with that crowding), and nothing in 14. With O₂ or O₃ as the only co-reactant, all 12 processes of Co, Cu, Ni and W really gave oxides, but it gave the metal in 7. It was off by a mean 122 K (23% of the absolute temperature; +89 K with its sign) in 11 lowest reported temperatures of growth, most of all on the nitrides, against 79 K for guessing their median. In 11 temperatures of decomposition, many only bounds and none on Cu or Ni, it was off by 264 K (51%; +264 K), or 135 K (26%; +84 K) with graphite, against 66 K. Those figures count as 650 °C the 2 that didn't grow below that, and the 7 that didn't decompose (1 with graphite)."], "members": [{"member": "Al(C2H5)3", "note": "Any metal from the precursor by itself grows at this compound face's rates, though it would soon cover the face, so such growth may be false. The precursor's carbon has no sink in the model's main runs, so any that stays shuts the face, and limits the growth by assumption. A lack of deposition by the precursor alone, or a window's upper end, is therefore no sign that it's stable. In the other limit, if its carbon can also become graphite with no barrier, which may be too easy, the precursor alone first goes on depositing at 300 °C in rev-vdW-DF2. Only bare C atoms and chains become graphite, so any other fragments can jam the face, and delay that by over 100 K. Near or below the simulated amounts of C*, DFT's layers rebuild the face or react, so their saturation is unsure, and a real face may go on reacting.", "rev-vdW-DF2": 0.0, "r²SCAN+rVV10": 0.0, "optB88-vdW": 0.0, "RPBE": 0.0}, {"member": "Al(CH3)2Cl and then H2", "note": "Any metal from the precursor by itself grows at this compound face's rates, though it would soon cover the face, so such growth may be false. The precursor's carbon has no sink in the model's main runs, so any that stays shuts the face, and limits the growth by assumption. A lack of deposition by the precursor alone, or a window's upper end, is therefore no sign that it's stable. In the other limit, if its carbon can also become graphite with no barrier, which may be too easy, the precursor alone first goes on depositing at 300 °C in rev-vdW-DF2. Only bare C atoms and chains become graphite, so any other fragments can jam the face, and delay that by over 100 K. No calculated solid limits how fast AlHCl2 can leave, so that volatility is assumed. Up to 400 °C the film is etched as TiCl4 in only some functionals (225 to 275 °C in RPBE), so that may be their error. In rev-vdW-DF2 at 375 to 400 °C a dose converts or removes nearly all of the main solid in the one layer within reach, so with a deeper reach it might go on. Near or below the simulated amounts of C* and N*, DFT's layers rebuild the face or react, so their saturation is unsure, and a real face may go on reacting.", "rev-vdW-DF2": 0.0, "r²SCAN+rVV10": 0.0, "optB88-vdW": 0.0, "RPBE": 0.0}, {"member": "Al(CH3)3", "note": "Any metal from the precursor by itself grows at this compound face's rates, though it would soon cover the face, so such growth may be false. The precursor's carbon has no sink in the model's main runs, so any that stays shuts the face, and limits the growth by assumption. A lack of deposition by the precursor alone, or a window's upper end, is therefore no sign that it's stable. In the other limit, if its carbon can also become graphite with no barrier, which may be too easy, the precursor alone first goes on depositing at 300 °C in rev-vdW-DF2. Only bare C atoms and chains become graphite, so any other fragments can jam the face, and delay that by over 100 K. Near or below the simulated amounts of C*, DFT's layers rebuild the face or react, so their saturation is unsure, and a real face may go on reacting.", "rev-vdW-DF2": 0.0, "r²SCAN+rVV10": 0.0, "optB88-vdW": 0.0, "RPBE": 0.0}, {"member": "Al(CH3)3 and then H2", "note": "Any metal from the precursor by itself grows at this compound face's rates, though it would soon cover the face, so such growth may be false. The precursor's carbon has no sink in the model's main runs, so any that stays shuts the face, and limits the growth by assumption. A lack of deposition by the precursor alone, or a window's upper end, is therefore no sign that it's stable. In the other limit, if its carbon can also become graphite with no barrier, which may be too easy, the precursor alone first goes on depositing at 300 °C in rev-vdW-DF2. Only bare C atoms and chains become graphite, so any other fragments can jam the face, and delay that by over 100 K. Near or below the simulated amounts of C* and N*, DFT's layers rebuild the face or react, so their saturation is unsure, and a real face may go on reacting.", "rev-vdW-DF2": 0.0, "r²SCAN+rVV10": 0.0, "optB88-vdW": 0.0, "RPBE": 0.0}, {"member": "Al(CH3CH(CH2)CH3)3", "note": "Any metal from the precursor by itself grows at this compound face's rates, though it would soon cover the face, so such growth may be false. The precursor's carbon has no sink in the model's main runs, so any that stays shuts the face, and limits the growth by assumption. A lack of deposition by the precursor alone, or a window's upper end, is therefore no sign that it's stable. In the other limit, if its carbon can also become graphite with no barrier, which may be too easy, the precursor alone first goes on depositing at 300 °C in rev-vdW-DF2. Only bare C atoms and chains become graphite, so any other fragments can jam the face, and delay that by over 100 K. Near or below the simulated amounts of C* and N*, DFT's layers rebuild the face or react, so their saturation is unsure, and a real face may go on reacting.", "rev-vdW-DF2": 0.0, "r²SCAN+rVV10": 0.0, "optB88-vdW": 0.0, "RPBE": 0.0}, {"member": "Al(N(CH3)2)3 and then H2", "note": "Any metal from the precursor by itself grows at this compound face's rates, though it would soon cover the face, so such growth may be false. The precursor's carbon has no sink in the model's main runs, so any that stays shuts the face, and limits the growth by assumption. A lack of deposition by the precursor alone, or a window's upper end, is therefore no sign that it's stable. In the other limit, if its carbon can also become graphite with no barrier, which may be too easy, the precursor alone first goes on depositing at 300 °C in rev-vdW-DF2. Only bare C atoms and chains become graphite, so any other fragments can jam the face, and delay that by over 100 K. Growth counts as self-limited at 425 to 475 °C in rev-vdW-DF2, but may not be saturated, since at up to 100 K less the deposit rises steeply with a longer dose. Near or below the simulated amounts of C* and N*, DFT's layers rebuild the face or react, so their saturation is unsure, and a real face may go on reacting.", "rev-vdW-DF2": 0.0, "r²SCAN+rVV10": 0.0, "optB88-vdW": 0.0, "RPBE": 0.0}, {"member": "AlCl3 and then H2", "note": "Any metal from the precursor by itself grows at this compound face's rates, though it would soon cover the face, so such growth may be false. The precursor's carbon has no sink in the model's main runs, so any that stays shuts the face, and limits the growth by assumption. A lack of deposition by the precursor alone, or a window's upper end, is therefore no sign that it's stable. In the other limit, if its carbon can also become graphite with no barrier, which may be too easy, the precursor alone first goes on depositing at 300 °C in rev-vdW-DF2. Only bare C atoms and chains become graphite, so any other fragments can jam the face, and delay that by over 100 K. At 225 °C in optB88-vdW the cycles don't settle, but swing, and their mean is given. Such swings need the model's uniform layer, and may not be real. In rev-vdW-DF2 at 350 to 400 °C a dose converts or removes nearly all of the main solid in the one layer within reach, so with a deeper reach it might go on. Near or below the simulated amounts of C* and N*, DFT's layers rebuild the face or react, so their saturation is unsure, and a real face may go on reacting.", "rev-vdW-DF2": 0.0, "r²SCAN+rVV10": 0.0, "optB88-vdW": 0.0, "RPBE": 0.0}, {"member": "AlH(CH3)2", "note": "Any metal from the precursor by itself grows at this compound face's rates, though it would soon cover the face, so such growth may be false. The precursor's carbon has no sink in the model's main runs, so any that stays shuts the face, and limits the growth by assumption. A lack of deposition by the precursor alone, or a window's upper end, is therefore no sign that it's stable. In the other limit, if its carbon can also become graphite with no barrier, which may be too easy, the precursor alone first goes on depositing at 300 °C in rev-vdW-DF2. Only bare C atoms and chains become graphite, so any other fragments can jam the face, and delay that by over 100 K. Near or below the simulated amounts of C* and N*, DFT's layers rebuild the face or react, so their saturation is unsure, and a real face may go on reacting.", "rev-vdW-DF2": 0.0, "r²SCAN+rVV10": 0.0, "optB88-vdW": 0.0, "RPBE": 0.0}, {"member": "AlH3(N(CH3)3)", "note": "Any metal from the precursor by itself grows at this compound face's rates, though it would soon cover the face, so such growth may be false. The precursor's carbon has no sink in the model's main runs, so any that stays shuts the face, and limits the growth by assumption. A lack of deposition by the precursor alone, or a window's upper end, is therefore no sign that it's stable. In the other limit, if its carbon can also become graphite with no barrier, which may be too easy, the precursor alone first goes on depositing at 300 °C in rev-vdW-DF2. Only bare C atoms and chains become graphite, so any other fragments can jam the face, and delay that by over 100 K. No calculated solid limits how fast AlH3 and AlH2Cl can leave, so that volatility is assumed. At 350 to 400 °C in rev-vdW-DF2; 400 °C in r²SCAN+rVV10 the cycles don't settle, but swing, and their mean is given. Such swings need the model's uniform layer, and may not be real. In rev-vdW-DF2 at 350 to 400 °C a dose converts or removes nearly all of the main solid in the one layer within reach, so with a deeper reach it might go on. Near or below the simulated amounts of C* and N*, DFT's layers rebuild the face or react, so their saturation is unsure, and a real face may go on reacting.", "rev-vdW-DF2": 0.0, "r²SCAN+rVV10": 0.0, "optB88-vdW": 0.0, "RPBE": 0.0}, {"member": "AlI3 and then H2", "note": "Any metal from the precursor by itself grows at this compound face's rates, though it would soon cover the face, so such growth may be false. The precursor's carbon has no sink in the model's main runs, so any that stays shuts the face, and limits the growth by assumption. A lack of deposition by the precursor alone, or a window's upper end, is therefore no sign that it's stable. In the other limit, if its carbon can also become graphite with no barrier, which may be too easy, the precursor alone first goes on depositing at 300 °C in rev-vdW-DF2. Only bare C atoms and chains become graphite, so any other fragments can jam the face, and delay that by over 100 K. In rev-vdW-DF2 at 350 to 400 °C a dose converts or removes nearly all of the main solid in the one layer within reach, so with a deeper reach it might go on. Near or below the simulated amounts of C* and N*, DFT's layers rebuild the face or react, so their saturation is unsure, and a real face may go on reacting.", "rev-vdW-DF2": 0.0, "r²SCAN+rVV10": 0.0, "optB88-vdW": 0.0, "RPBE": 0.0}], "agreement": {"margin": 25.0, "all methods but RPBE": {"on_each_member's_sign": {"agree": 0, "disagree": 0, "too_close_to_tell": 10}, "on_each_pair's_order": {"agree": 0, "disagree": 0, "too_close_to_tell": 45}}, "all methods": {"on_each_member's_sign": {"agree": 0, "disagree": 0, "too_close_to_tell": 10}, "on_each_pair's_order": {"agree": 0, "disagree": 0, "too_close_to_tell": 45}}, "r²SCAN+rVV10 against rev-vdW-DF2": {"on_each_member's_sign": {"agree": 0, "disagree": 0, "too_close_to_tell": 10}, "on_each_pair's_order": {"agree": 0, "disagree": 0, "too_close_to_tell": 45}, "mean_difference": 0.0, "mean_absolute_difference_as_percent_of_the_mean_size": null, "mean_absolute_difference_in_changes_between_members_as_percent_of_their_mean_size": null}, "optB88-vdW against rev-vdW-DF2": {"on_each_member's_sign": {"agree": 0, "disagree": 0, "too_close_to_tell": 10}, "on_each_pair's_order": {"agree": 0, "disagree": 0, "too_close_to_tell": 45}, "mean_difference": 0.0, "mean_absolute_difference_as_percent_of_the_mean_size": null, "mean_absolute_difference_in_changes_between_members_as_percent_of_their_mean_size": null}, "RPBE against rev-vdW-DF2": {"on_each_member's_sign": {"agree": 0, "disagree": 0, "too_close_to_tell": 10}, "on_each_pair's_order": {"agree": 0, "disagree": 0, "too_close_to_tell": 45}, "mean_difference": 0.0, "mean_absolute_difference_as_percent_of_the_mean_size": null, "mean_absolute_difference_in_changes_between_members_as_percent_of_their_mean_size": null}}}]}